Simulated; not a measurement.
{"formula": "Ta6NiAu", "space_group": "Pm-3", "property": "orbital make-up of the electronic states", "method": {"name": "r²SCAN, with Löwdin's projections of the states", "program": "our DFT code", "known_error": "In our tests on 61 crystals, our DFT code and VASP agreed within 0.05 eV on a centre and 1 point on a share nine times in ten, but another choice of orbitals often changes a share by 10 to 60% of itself, and typically moves a centre by 0.1 eV, or by 0.3 for an early metal's d and 0.7 for a metal's p."}, "notes": ["Our DFT code projects the states on free atoms' orbitals, made orthogonal by Löwdin's method, and our own script averages over energy, so counts and shares are approximate.", "A shell's centre is the mean energy of the middle 80% of its filled states, over all its element's atoms, and its marks are the means around their 10% and 90% points. Its count includes its share of the bonds, so a formally empty shell has one too.", "Energies are from the Fermi level, and states are counted down to −12 eV, or −17 for Ta 5d. A shell may have gaps between its marks, so its centre is a mean and needn't be a level. Weight in a distant band can pull a mark far out, and the centre too.", "Densities of states are of both spins, and are converged to about 5%, except beside narrow peaks and in dips. Those at the Fermi level are averaged over about 0.1 eV, so beside a steep edge they take in its tail.", "The rest of the states lies in shells that aren't named, such as most elements' outer s, or in no orbital, as between the atoms. Most metals' empty p shells aren't projected on, so their neighbours' counts and shares take in part of that weight.", "These states are calculated without spin–orbit coupling, which would split Au 5d and Ta 5d."], "structure": {"cell": {"a": 5.143}, "sites": [["Ta", "6f", 0.2471, 0, 0.5], ["Ni", "1a", 0, 0, 0], ["Au", "1b", 0.5, 0.5, 0.5]], "relaxed_in": "r²SCAN", "starting_structure": "a guess, made by putting other elements into a known structure and scaling its cell"}, "values": {"filled_shells": {"Ta 5d": {"electrons_per_atom": 4.1, "centre_eV": -2.42, "lower_mark_eV": -5.3, "upper_mark_eV": -0.7}, "Ni 3d": {"electrons_per_atom": 8.7, "centre_eV": -2.32, "lower_mark_eV": -3.4, "upper_mark_eV": -1.1}, "Au 5d": {"electrons_per_atom": 9.3, "centre_eV": -6.33, "lower_mark_eV": -6.7, "upper_mark_eV": -4.2}}, "states_at_the_fermi_level_per_eV_per_atom": 1.42, "mean_states_per_eV_per_atom_in_ranges_from_the_fermi_level": {"−1.5 to 0 eV": 0.75, "−0.3 to 0 eV": 0.73, "0 to 0.3 eV": 1.62, "0 to 1.5 eV": 0.79}, "shares_at_the_fermi_level_percent": {"Ta 5d": 78, "Ni 3d": 9, "Au 5d": 3, "the rest": 10}, "states_at_the_fermi_level_per_eV_per_atom_of_its_element": {"Ta 5d": 1.48, "Ni 3d": 0.99, "Au 5d": 0.3}}, "ground_state": {"method": "r²SCAN", "program": "our DFT code", "energy_above_hull_meV_per_atom": 104, "magnetic_order": "none"}, "notes_on_the_results": {"notes": ["Within 1.5 eV of the Fermi level the density of states, per eV and atom and averaged over about 0.1 eV, is highest (1.81) at +0.05 eV. It stays above half of that from −0.13 to +0.42 eV. Within 1.5 eV of the Fermi level it is lowest (0.22) at +1.20 eV."]}, "run_times": {"this_property": ["Our DFT code, r²SCAN single point with density of states (8 atoms, 7×7×7 k-mesh, 13×13×13 k-mesh for the density of states): 29 s on 4 vCPUs (AMD EPYC)."]}}